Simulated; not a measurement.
{"series": "Ordered monolayers: O–H* + R–SiMe₂(NMe₂) → O–SiMe₂R* + HNMe₂; 4H-SiC(0001), with one OH on each top Si atom; 2.04 molecules per nm²", "what_changes": "the tail", "about": "These values are gathered from the members' own records, and the series may have further members that aren't given here. A pair of members is compared in the methods that have both. The methods disagree on it if two put it in opposite orders, each by more than any stated margin, and it's otherwise too close to tell if one is within that margin. Signs are counted likewise. A percentage is null where the mean size is within the margin. Agreement between methods doesn't show that they're right.", "quantities": [{"quantity": "the energy of the equation, per molecule, in eV", "methods_and_checks": ["Plane-wave PAW DFT in VASP 6.6.1, at 0 K with no vibrations. rev-vdW-DF2 relaxed the structures, and r²SCAN+rVV10, optB88-vdW and BEEF-vdW are single points on those. These calculations missed our marks against measured monolayers, as their changes of work function are off by 69 to 87%, mostly too negative, and their energies are unchecked. A second, harder search of 55 random layers found a packing over 0.1 eV lower for 3 of them, by up to 0.3 eV (16%). It moved their changes of work function, which depend strongly on the packing, by about 0.14 eV (12%) on average, and by up to 1.6 eV."], "members": [{"member": "R = ethyl", "rev-vdW-DF2": -0.42, "r²SCAN+rVV10": -0.5, "optB88-vdW": -0.6, "BEEF-vdW": -0.26}, {"member": "R = butyl", "rev-vdW-DF2": -0.48, "r²SCAN+rVV10": -0.58, "optB88-vdW": -0.71, "BEEF-vdW": -0.34}, {"member": "R = 1H,1H,2H,2H-perfluorohexyl", "rev-vdW-DF2": -0.68, "r²SCAN+rVV10": -0.82, "optB88-vdW": -1.04, "BEEF-vdW": -0.6}, {"member": "R = pentafluorophenyl", "rev-vdW-DF2": -0.14, "r²SCAN+rVV10": -0.35, "optB88-vdW": -0.48, "BEEF-vdW": 0.12}, {"member": "R = phenyl", "rev-vdW-DF2": -0.48, "r²SCAN+rVV10": -0.61, "optB88-vdW": -0.77, "BEEF-vdW": -0.25}, {"member": "R = benzyl", "rev-vdW-DF2": -0.49, "r²SCAN+rVV10": -0.6, "optB88-vdW": -0.72, "BEEF-vdW": -0.34}, {"member": "R = octyl", "rev-vdW-DF2": -0.73, "r²SCAN+rVV10": -0.81, "optB88-vdW": -1.11, "BEEF-vdW": -0.56}, {"member": "R = 1H,1H,2H,2H-perfluorodecyl", "rev-vdW-DF2": -0.91, "r²SCAN+rVV10": -1.13, "optB88-vdW": -1.48, "BEEF-vdW": -0.92}, {"member": "R = 11-aminoundecyl", "rev-vdW-DF2": -1.06, "r²SCAN+rVV10": -1.14, "optB88-vdW": -1.57, "BEEF-vdW": -0.86}, {"member": "R = 11-hydroxyundecyl", "rev-vdW-DF2": -0.95, "r²SCAN+rVV10": -1.03, "optB88-vdW": -1.45, "BEEF-vdW": -0.69}, {"member": "R = undec-10-enyl", "rev-vdW-DF2": -0.88, "r²SCAN+rVV10": -0.96, "optB88-vdW": -1.36, "BEEF-vdW": -0.64}, {"member": "R = undecyl", "rev-vdW-DF2": -0.91, "r²SCAN+rVV10": -0.99, "optB88-vdW": -1.38, "BEEF-vdW": -0.72}, {"member": "R = 12,12,12-trifluorododecyl", "rev-vdW-DF2": -1.02, "r²SCAN+rVV10": -1.1, "optB88-vdW": -1.55, "BEEF-vdW": -0.84}, {"member": "R = biphenyl-4-yl", "rev-vdW-DF2": -0.69, "r²SCAN+rVV10": -0.8, "optB88-vdW": -1.07, "BEEF-vdW": -0.43}, {"member": "R = dodecyl", "rev-vdW-DF2": -1.07, "r²SCAN+rVV10": -1.14, "optB88-vdW": -1.58, "BEEF-vdW": -0.86}, {"member": "R = octadecyl", "rev-vdW-DF2": -1.47, "r²SCAN+rVV10": -1.55, "optB88-vdW": -2.17, "BEEF-vdW": -1.19}], "agreement": {"margin": 0.1, "all methods": {"on_each_member's_sign": {"agree": 15, "disagree": 1}, "on_each_pair's_order": {"agree": 93, "disagree": 0, "too_close_to_tell": 27}}, "r²SCAN+rVV10 against rev-vdW-DF2": {"on_each_member's_sign": {"agree": 16, "disagree": 0}, "on_each_pair's_order": {"agree": 98, "disagree": 0, "too_close_to_tell": 22}, "mean_difference": -0.108, "mean_absolute_difference_as_percent_of_the_mean_size": 14.0, "mean_absolute_difference_in_changes_between_members_as_percent_of_their_mean_size": 12.2}, "optB88-vdW against rev-vdW-DF2": {"on_each_member's_sign": {"agree": 16, "disagree": 0}, "on_each_pair's_order": {"agree": 98, "disagree": 0, "too_close_to_tell": 22}, "mean_difference": -0.416, "mean_absolute_difference_as_percent_of_the_mean_size": 53.8, "mean_absolute_difference_in_changes_between_members_as_percent_of_their_mean_size": 44.1}, "BEEF-vdW against rev-vdW-DF2": {"on_each_member's_sign": {"agree": 15, "disagree": 1}, "on_each_pair's_order": {"agree": 93, "disagree": 0, "too_close_to_tell": 27}, "mean_difference": 0.188, "mean_absolute_difference_as_percent_of_the_mean_size": 24.4, "mean_absolute_difference_in_changes_between_members_as_percent_of_their_mean_size": 22.2}}}, {"quantity": "the change of work function, in eV", "methods_and_checks": ["Plane-wave PAW DFT in VASP 6.6.1, at 0 K with no vibrations. rev-vdW-DF2 relaxed the structures, and r²SCAN+rVV10, optB88-vdW and BEEF-vdW are single points on those. These calculations missed our marks against measured monolayers, as their changes of work function are off by 69 to 87%, mostly too negative, and their energies are unchecked. A second, harder search of 55 random layers found a packing over 0.1 eV lower for 3 of them, by up to 0.3 eV (16%). It moved their changes of work function, which depend strongly on the packing, by about 0.14 eV (12%) on average, and by up to 1.6 eV."], "members": [{"member": "R = ethyl", "rev-vdW-DF2": -0.22, "r²SCAN+rVV10": -0.19, "optB88-vdW": -0.21, "BEEF-vdW": -0.2}, {"member": "R = butyl", "rev-vdW-DF2": -0.22, "r²SCAN+rVV10": -0.19, "optB88-vdW": -0.21, "BEEF-vdW": -0.2}, {"member": "R = 1H,1H,2H,2H-perfluorohexyl", "rev-vdW-DF2": 0.26, "r²SCAN+rVV10": 0.29, "optB88-vdW": 0.27, "BEEF-vdW": 0.28}, {"member": "R = pentafluorophenyl", "rev-vdW-DF2": 0.49, "r²SCAN+rVV10": 0.51, "optB88-vdW": 0.51, "BEEF-vdW": 0.52}, {"member": "R = phenyl", "rev-vdW-DF2": -0.34, "r²SCAN+rVV10": -0.32, "optB88-vdW": -0.33, "BEEF-vdW": -0.32}, {"member": "R = benzyl", "rev-vdW-DF2": 0.02, "r²SCAN+rVV10": 0.05, "optB88-vdW": 0.02, "BEEF-vdW": 0.03}, {"member": "R = octyl", "rev-vdW-DF2": -0.2, "r²SCAN+rVV10": -0.18, "optB88-vdW": -0.2, "BEEF-vdW": -0.19}, {"member": "R = 1H,1H,2H,2H-perfluorodecyl", "rev-vdW-DF2": 0.23, "r²SCAN+rVV10": 0.27, "optB88-vdW": 0.24, "BEEF-vdW": 0.25}, {"member": "R = 11-aminoundecyl", "rev-vdW-DF2": -0.47, "r²SCAN+rVV10": -0.45, "optB88-vdW": -0.46, "BEEF-vdW": -0.45}, {"member": "R = 11-hydroxyundecyl", "rev-vdW-DF2": 0.17, "r²SCAN+rVV10": 0.19, "optB88-vdW": 0.17, "BEEF-vdW": 0.18}, {"member": "R = undec-10-enyl", "rev-vdW-DF2": -0.31, "r²SCAN+rVV10": -0.28, "optB88-vdW": -0.3, "BEEF-vdW": -0.29}, {"member": "R = undecyl", "rev-vdW-DF2": -0.22, "r²SCAN+rVV10": -0.2, "optB88-vdW": -0.21, "BEEF-vdW": -0.2}, {"member": "R = 12,12,12-trifluorododecyl", "rev-vdW-DF2": 0.65, "r²SCAN+rVV10": 0.69, "optB88-vdW": 0.66, "BEEF-vdW": 0.67}, {"member": "R = biphenyl-4-yl", "rev-vdW-DF2": -0.47, "r²SCAN+rVV10": -0.45, "optB88-vdW": -0.47, "BEEF-vdW": -0.45}, {"member": "R = dodecyl", "rev-vdW-DF2": -0.19, "r²SCAN+rVV10": -0.17, "optB88-vdW": -0.19, "BEEF-vdW": -0.18}, {"member": "R = octadecyl", "rev-vdW-DF2": -0.28, "r²SCAN+rVV10": -0.26, "optB88-vdW": -0.27, "BEEF-vdW": -0.26}], "agreement": {"margin": 0.3, "all methods": {"on_each_member's_sign": {"agree": 5, "disagree": 0, "too_close_to_tell": 11}, "on_each_pair's_order": {"agree": 60, "disagree": 0, "too_close_to_tell": 60}}, "r²SCAN+rVV10 against rev-vdW-DF2": {"on_each_member's_sign": {"agree": 5, "disagree": 0, "too_close_to_tell": 11}, "on_each_pair's_order": {"agree": 60, "disagree": 0, "too_close_to_tell": 60}, "mean_difference": 0.0256, "mean_absolute_difference_as_percent_of_the_mean_size": null, "mean_absolute_difference_in_changes_between_members_as_percent_of_their_mean_size": 2.0}, "optB88-vdW against rev-vdW-DF2": {"on_each_member's_sign": {"agree": 5, "disagree": 0, "too_close_to_tell": 11}, "on_each_pair's_order": {"agree": 60, "disagree": 0, "too_close_to_tell": 60}, "mean_difference": 0.0075, "mean_absolute_difference_as_percent_of_the_mean_size": null, "mean_absolute_difference_in_changes_between_members_as_percent_of_their_mean_size": 1.5}, "BEEF-vdW against rev-vdW-DF2": {"on_each_member's_sign": {"agree": 5, "disagree": 0, "too_close_to_tell": 11}, "on_each_pair's_order": {"agree": 60, "disagree": 0, "too_close_to_tell": 60}, "mean_difference": 0.0181, "mean_absolute_difference_as_percent_of_the_mean_size": null, "mean_absolute_difference_in_changes_between_members_as_percent_of_their_mean_size": 1.4}}}]}